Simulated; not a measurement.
{"subject": "Diffusion of Mn along the coincidence interface of Cu(111) with two sheets of graphene", "series": ["Solutes and the host's own atoms diffusing along the coincidence interface of Cu(111) with two sheets of graphene, in which the moving element changes", "Diffusion of Mn along interfaces of Cu (fcc), in which the liner or cap changes"], "method": "Plane-wave PAW r²SCAN+rVV10, at a cutoff of 480 eV, with no spin–orbit coupling, zero-point energy, tunnelling or entropy. The periodic cell has 136 sites and one defect, 8.7 Å from its images. Its size is fixed, as are the atoms at its second interface, 15.5 Å away through the Cu and 6.6 Å on the other side. The sheets were kept from sliding as a whole. The perfect crystal's cell has 108 sites, and meshes that are about as dense. A learned potential proposed the defect's forms and the hops between them, some of several atoms at once, from 4.5 Å into the Cu, where heights are negative, to 1.0 Å beyond the interface. The guest wasn't tried on the sites of the C or inside that, where it may lie lower. An optimiser of ours then relaxed on r²SCAN+rVV10's forces the forms that might be lowest, and the forms and saddles of the lowest routes, aiming at 0.03 eV/Å, on 6 k-points and with a Gaussian smearing of 0.25 eV. Hops in which atoms pass from site to site in a ring round the cell were left out. Each relaxed hop was traced from end to end, in steps that move no atom by more than about 1 Å, so a short one may have no points but its ends and its top. No frequencies were calculated. Each energy is a single point on 36 k-points, with a search for lower electronic states, extrapolated from a smearing of 0.15 eV. There the program solves a few k-points and interpolates to the rest, and the search's trials take a coarser mesh. The other methods are such single points on r²SCAN+rVV10's deciding structures, on 36 k-points, scaled to their own volume of Cu: rev-vdW-DF2 (390 eV, lengths × 1.0138) and RPBE+D4 (390 eV, lengths × 0.998). Lengths, charges and moments are r²SCAN+rVV10's. A route is a chain of hops that carries Mn on without end, at least partly along the named direction, and its migration barrier is its highest point over that defect's lowest form. A guest and its vacancy or extra atom travel together, within about half the cell's width, so routes on which they part are left out. Each activation energy counts from the lowest state in its own cell, so where the interface binds the mover it can have a higher one than the crystal and still carry more. An activation energy adds the cost of forming that defect from the lowest state of Mn in the same cell, with the host's atoms taken from or given to the perfect crystal.", "known_errors": "In random cases without a gap, a second search, twice as hard and on another potential, changed the easiest direction's value by 0.03 eV on average (2% of the mean value), and by over 0.1 eV in 4 of 32, and the other direction's by 0.02 eV on average (1% of the mean value), and by over 0.1 eV in 3 of 32. In tests, mostly of metals' grain boundaries, a new search in a cell of about twice the area changed the easiest direction's value by 0.15 eV on average (8% of the mean value), and by over 0.1 eV in 7 of 12, and the other direction's by 0.13 eV on average (6% of the mean value), and by over 0.1 eV in 3 of 11. One ordered boundary or interface at 0 K isn't a real one, which is more disordered and has many routes.", "lab_check": "This sort missed its lab check, of activation energies along wires' interfaces. Differences between liners or caps were off by 0.39 eV, or 128% of their measured size. Real liners and caps are often amorphous, and ours are crystals.", "clean_interface": {"method": "r²SCAN+rVV10", "surface_cells_of_wire_and_partner": [12, 13], "angle_between_their_shortest_lattice_vectors_deg": 16.1, "wire_strain_percent": 0, "partner_principal_strains_percent": [-1.5, -1.5], "wire_thickness_A": 15.5, "partner_thickness_A": 6.6, "wire_atoms_in_a_full_layer": 12, "wire_atoms_added_at_the_interface": 0, "wires_outer_layers": [{"atoms": 12, "spacing_from_the_partners_first_layer_A": 3.26}], "pairs_across_the_interface": {"Cu-C": {"shortest_A": 3.28}}, "work_of_separation_J_m2": 0.49, "work_of_parting_one_layer_within_the_wire_J_m2": 3.25, "found_by": "learned potentials' searches over translations and the number of the wire's atoms, with the lowest forms relaxed in r²SCAN+rVV10. The orientation and termination were chosen, and the interface was kept sharp."}, "doubts": ["Some of these results are doubtful; see the notes after them."], "in_the_perfect_crystal": [{"defect": "Mn on a site", "searched": {"PET-OMAT": {"starts": 5, "forms": 1}, "r²SCAN+rVV10": {"forms": 1}}, "forms": [{"form": "A", "Mn": {"neighbours_A": {"Cu": [2.55, 2.55, 2.55, 2.55, 2.55, 2.55, 2.55, 2.55, 2.55, 2.55, 2.55, 2.55]}, "next_atom_beyond_those_A": 3.56, "Voronoi_volume_A3": 11.7, "from_the_nearest_Cu_site_A": 0.0, "Bader_charge_e": 0.7, "moment_muB": 3.83}, "over_the_lowest_form_eV": {"r²SCAN+rVV10": 0.0}}], "lowest_form_over_the_lowest_state_of_Mn_here_eV": {"r²SCAN+rVV10": 0.0, "rev-vdW-DF2": 0.0, "RPBE+D4": 0.0}}, {"defect": "Mn in place of Cu, with one Cu vacancy", "searched": {"PET-OMAT": {"starts": 20, "forms": 7, "paths": 23}, "r²SCAN+rVV10": {"forms": 8, "paths": 2, "further_tops_looked_at": 6}}, "forms": [{"form": "A", "Mn": {"neighbours_A": {"Cu": [2.51, 2.51, 2.51, 2.51, 2.54, 2.54, 2.59, 2.59, 2.59, 2.59, 2.63]}, "next_atom_beyond_those_A": 3.43, "Voronoi_volume_A3": 12.8, "from_the_nearest_Cu_site_A": 0.12, "Bader_charge_e": 0.72, "moment_muB": 3.93}, "emptiest_Cu_site_before_it_was_emptied": {"neighbours_A": {"Cu": [2.52, 2.52, 2.52, 2.52, 2.52, 2.52, 2.52, 2.52, 2.52, 2.52, 2.52, 2.52]}, "next_atom_beyond_those_A": 3.56, "Voronoi_volume_A3": 11.3}, "nearest_atom_to_that_site_now_A": 2.39, "Mn_to_that_A": 2.39, "over_the_lowest_form_eV": {"r²SCAN+rVV10": 0.0}}, {"form": "B", "Mn": {"neighbours_A": {"Cu": [2.55, 2.55, 2.55, 2.55, 2.55, 2.55, 2.55, 2.55, 2.55, 2.55, 2.55, 2.55]}, "next_atom_beyond_those_A": 3.55, "Voronoi_volume_A3": 11.7, "from_the_nearest_Cu_site_A": 0.01, "Bader_charge_e": 0.7, "moment_muB": 3.84}, "emptiest_Cu_site_before_it_was_emptied": {"neighbours_A": {"Cu": [2.52, 2.52, 2.52, 2.52, 2.52, 2.52, 2.52, 2.52, 2.52, 2.52, 2.52, 2.52]}, "next_atom_beyond_those_A": 3.56, "Voronoi_volume_A3": 11.3}, "nearest_atom_to_that_site_now_A": 2.48, "Mn_to_that_A": 6.16, "over_the_lowest_form_eV": {"r²SCAN+rVV10": 0.02}}, {"form": "C", "Mn": {"neighbours_A": {"Cu": [2.54, 2.54, 2.55, 2.55, 2.55, 2.55, 2.55, 2.55, 2.55, 2.55, 2.55, 2.55]}, "next_atom_beyond_those_A": 3.55, "Voronoi_volume_A3": 11.7, "from_the_nearest_Cu_site_A": 0.0, "Bader_charge_e": 0.7, "moment_muB": 3.84}, "emptiest_Cu_site_before_it_was_emptied": {"neighbours_A": {"Cu": [2.52, 2.52, 2.52, 2.52, 2.52, 2.52, 2.52, 2.52, 2.52, 2.52, 2.52, 2.52]}, "next_atom_beyond_those_A": 3.56, "Voronoi_volume_A3": 11.3}, "nearest_atom_to_that_site_now_A": 2.48, "Mn_to_that_A": 5.63, "over_the_lowest_form_eV": {"r²SCAN+rVV10": 0.04}}, {"form": "D", "Mn": {"neighbours_A": {"Cu": [2.54, 2.54, 2.54, 2.54, 2.54, 2.54, 2.54, 2.54, 2.55, 2.55, 2.55, 2.55]}, "next_atom_beyond_those_A": 3.55, "Voronoi_volume_A3": 11.6, "from_the_nearest_Cu_site_A": 0.0, "Bader_charge_e": 0.69, "moment_muB": 3.81}, "emptiest_Cu_site_before_it_was_emptied": {"neighbours_A": {"Cu": [2.52, 2.52, 2.52, 2.52, 2.52, 2.52, 2.52, 2.52, 2.52, 2.52, 2.52, 2.52]}, "next_atom_beyond_those_A": 3.56, "Voronoi_volume_A3": 11.3}, "nearest_atom_to_that_site_now_A": 2.48, "Mn_to_that_A": 3.56, "over_the_lowest_form_eV": {"r²SCAN+rVV10": 0.05}}], "lowest_form_over_the_lowest_state_of_Mn_here_eV": {"r²SCAN+rVV10": 1.23, "rev-vdW-DF2": 1.11, "RPBE+D4": 1.69}, "main_hops": [{"hop": 1, "between_forms": ["A", "A"], "atoms_that_move_A": [["Mn", 2.27]], "Mn_at_the_top": {"neighbours_A": {"Cu": [2.38, 2.38, 2.38, 2.39, 2.73, 2.73, 2.74, 2.74]}, "next_atom_beyond_those_A": 3.28, "Voronoi_volume_A3": 14.6, "Bader_charge_e": 0.79, "moment_muB": 4.11}, "top_over_its_two_ends_eV": {"r²SCAN+rVV10": [0.62, 0.62]}, "top_over_the_lowest_form_eV": {"r²SCAN+rVV10": 0.62}}, {"hop": 2, "between_forms": ["D", "A"], "atoms_that_move_A": [["Cu", 2.43]], "Cu_at_the_top": {"neighbours_A": {"Cu": [2.32, 2.32, 2.34, 2.34, 2.67, 2.71, 2.74], "Mn": [2.69]}, "next_atom_beyond_those_A": 3.25, "Voronoi_volume_A3": 14.2, "Bader_charge_e": 0.04, "moment_muB": 0.02}, "top_over_its_two_ends_eV": {"r²SCAN+rVV10": [0.73, 0.78]}, "top_over_the_lowest_form_eV": {"r²SCAN+rVV10": 0.78}}], "lowest_route_in_any_direction": {"hops_in_a_repeat": 5, "repeat_A": 2.52, "highest_hop": 2, "migration_barrier_eV": {"r²SCAN+rVV10": 0.78, "rev-vdW-DF2": 0.69, "RPBE+D4": 0.77}}}, {"defect": "Mn as an interstitial, or on a site beside an interstitial Cu atom", "not_calculated": "The learned potential put this defect's forms, and any routes that it found, over 1 eV above another's."}], "at_the_interface": [{"defect": "Mn on a site", "searched": {"PET-OMAT": {"starts": 24, "forms": 8}, "r²SCAN+rVV10": {"forms": 5}}, "forms": [{"form": "A", "Mn": {"height_A": -1.41, "neighbours_A": {"Cu": [2.56, 2.56, 2.56, 2.56, 2.56, 2.56, 2.68, 2.68, 2.68]}, "next_atom_beyond_those_A": 3.24, "Voronoi_volume_A3": 15.1, "from_the_nearest_Cu_site_A": 0.23, "Bader_charge_e": 0.71, "moment_muB": 4.19}, "over_the_lowest_form_eV": {"r²SCAN+rVV10": 0.0}}, {"form": "B", "Mn": {"height_A": -3.61, "neighbours_A": {"Cu": [2.52, 2.52, 2.52, 2.54, 2.54, 2.54, 2.54, 2.54, 2.54, 2.57, 2.57, 2.57]}, "next_atom_beyond_those_A": 3.51, "Voronoi_volume_A3": 11.6, "from_the_nearest_Cu_site_A": 0.05, "Bader_charge_e": 0.72, "moment_muB": 3.84}, "over_the_lowest_form_eV": {"r²SCAN+rVV10": 0.09}}, {"form": "C", "Mn": {"height_A": -3.61, "neighbours_A": {"Cu": [2.52, 2.52, 2.53, 2.54, 2.54, 2.54, 2.54, 2.54, 2.54, 2.57, 2.57, 2.57]}, "next_atom_beyond_those_A": 3.51, "Voronoi_volume_A3": 11.6, "from_the_nearest_Cu_site_A": 0.05, "Bader_charge_e": 0.72, "moment_muB": 3.84}, "over_the_lowest_form_eV": {"r²SCAN+rVV10": 0.09}}, {"form": "D", "Mn": {"height_A": -3.61, "neighbours_A": {"Cu": [2.52, 2.52, 2.52, 2.54, 2.54, 2.54, 2.54, 2.54, 2.54, 2.57, 2.57, 2.57]}, "next_atom_beyond_those_A": 3.51, "Voronoi_volume_A3": 11.6, "from_the_nearest_Cu_site_A": 0.05, "Bader_charge_e": 0.72, "moment_muB": 3.84}, "over_the_lowest_form_eV": {"r²SCAN+rVV10": 0.09}}, {"form": "E", "Mn": {"height_A": -3.61, "neighbours_A": {"Cu": [2.52, 2.52, 2.52, 2.54, 2.54, 2.54, 2.54, 2.54, 2.54, 2.56, 2.57, 2.57]}, "next_atom_beyond_those_A": 3.51, "Voronoi_volume_A3": 11.6, "from_the_nearest_Cu_site_A": 0.05, "Bader_charge_e": 0.72, "moment_muB": 3.84}, "over_the_lowest_form_eV": {"r²SCAN+rVV10": 0.09}}], "lowest_form_over_the_lowest_state_of_Mn_here_eV": {"r²SCAN+rVV10": 0.0, "rev-vdW-DF2": 0.0, "RPBE+D4": 0.0}}, {"defect": "Mn in place of Cu, with one Cu vacancy", "searched": {"PET-OMAT": {"starts": 216, "forms": 184, "paths": 679}, "r²SCAN+rVV10": {"forms": 67, "paths": 32, "further_tops_looked_at": 10}}, "forms": [{"form": "A", "Mn": {"height_A": -1.41, "neighbours_A": {"Cu": [2.56, 2.56, 2.56, 2.57, 2.57, 2.57, 2.67, 2.68, 2.68]}, "next_atom_beyond_those_A": 3.24, "Voronoi_volume_A3": 15.1, "from_the_nearest_Cu_site_A": 0.22, "Bader_charge_e": 0.72, "moment_muB": 4.2}, "emptiest_Cu_site_before_it_was_emptied": {"height_A": -1.63, "neighbours_A": {"Cu": [2.5, 2.5, 2.5, 2.52, 2.52, 2.52, 2.52, 2.52, 2.52]}, "next_atom_beyond_those_A": 3.28, "Voronoi_volume_A3": 14.2}, "nearest_atom_to_that_site_now_A": 2.46, "Mn_to_that_A": 5.03, "over_the_lowest_form_eV": {"r²SCAN+rVV10": 0.0}}, {"form": "B", "Mn": {"height_A": -3.61, "neighbours_A": {"Cu": [2.51, 2.51, 2.52, 2.54, 2.54, 2.54, 2.54, 2.54, 2.55, 2.55, 2.57, 2.57]}, "next_atom_beyond_those_A": 3.51, "Voronoi_volume_A3": 11.6, "from_the_nearest_Cu_site_A": 0.05, "Bader_charge_e": 0.71, "moment_muB": 3.81}, "emptiest_Cu_site_before_it_was_emptied": {"height_A": -1.63, "neighbours_A": {"Cu": [2.5, 2.5, 2.5, 2.52, 2.52, 2.52, 2.52, 2.52, 2.52]}, "next_atom_beyond_those_A": 3.43, "Voronoi_volume_A3": 14.2}, "nearest_atom_to_that_site_now_A": 2.42, "Mn_to_that_A": 3.51, "over_the_lowest_form_eV": {"r²SCAN+rVV10": 0.1}}, {"form": "C", "Mn": {"height_A": -3.61, "neighbours_A": {"Cu": [2.5, 2.5, 2.5, 2.51, 2.53, 2.55, 2.57, 2.6, 2.6, 2.62, 2.64]}, "next_atom_beyond_those_A": 3.31, "Voronoi_volume_A3": 12.8, "from_the_nearest_Cu_site_A": 0.15, "Bader_charge_e": 0.75, "moment_muB": 3.94}, "emptiest_Cu_site_before_it_was_emptied": {"height_A": -3.66, "neighbours_A": {"Cu": [2.5, 2.5, 2.5, 2.51, 2.51, 2.51, 2.52, 2.52, 2.52, 2.52, 2.52, 2.52]}, "next_atom_beyond_those_A": 3.55, "Voronoi_volume_A3": 11.2}, "nearest_atom_to_that_site_now_A": 2.36, "Mn_to_that_A": 2.38, "over_the_lowest_form_eV": {"r²SCAN+rVV10": 0.2}}, {"form": "D", "Mn": {"height_A": -3.61, "neighbours_A": {"Cu": [2.5, 2.5, 2.5, 2.5, 2.53, 2.56, 2.57, 2.6, 2.6, 2.61, 2.64]}, "next_atom_beyond_those_A": 3.32, "Voronoi_volume_A3": 12.8, "from_the_nearest_Cu_site_A": 0.14, "Bader_charge_e": 0.74, "moment_muB": 3.94}, "emptiest_Cu_site_before_it_was_emptied": {"height_A": -3.66, "neighbours_A": {"Cu": [2.5, 2.5, 2.5, 2.51, 2.51, 2.51, 2.52, 2.52, 2.52, 2.52, 2.52, 2.52]}, "next_atom_beyond_those_A": 3.54, "Voronoi_volume_A3": 11.2}, "nearest_atom_to_that_site_now_A": 2.37, "Mn_to_that_A": 2.39, "over_the_lowest_form_eV": {"r²SCAN+rVV10": 0.21}}], "lowest_form_over_the_lowest_state_of_Mn_here_eV": {"r²SCAN+rVV10": 0.92, "rev-vdW-DF2": 0.8, "RPBE+D4": 1.12}, "main_hops": [{"hop": 1, "between_forms": ["one that isn't listed", "one that isn't listed"], "atoms_that_move_A": [["Mn", 2.25]], "Mn_at_the_top": {"height_A": -3.5, "neighbours_A": {"Cu": [2.35, 2.4, 2.42, 2.46, 2.63, 2.64, 2.79, 2.79]}, "next_atom_beyond_those_A": 3.12, "Voronoi_volume_A3": 14.6, "Bader_charge_e": 0.81, "moment_muB": 4.09}, "top_over_the_lowest_form_eV": {"r²SCAN+rVV10": 0.72}}, {"hop": 2, "between_forms": ["one that isn't listed", "one that isn't listed"], "atoms_that_move_A": [["Mn", 2.25]], "Mn_at_the_top": {"height_A": -3.51, "neighbours_A": {"Cu": [2.35, 2.4, 2.42, 2.46, 2.63, 2.63, 2.78, 2.79]}, "next_atom_beyond_those_A": 3.13, "Voronoi_volume_A3": 14.6, "Bader_charge_e": 0.81, "moment_muB": 4.09}, "top_over_the_lowest_form_eV": {"r²SCAN+rVV10": 0.72}}, {"hop": 3, "between_forms": ["one that isn't listed", "one that isn't listed"], "atoms_that_move_A": [["Mn", 2.24]], "Mn_at_the_top": {"height_A": -3.5, "neighbours_A": {"Cu": [2.35, 2.4, 2.42, 2.46, 2.64, 2.64, 2.79, 2.8]}, "next_atom_beyond_those_A": 3.12, "Voronoi_volume_A3": 14.6, "Bader_charge_e": 0.81, "moment_muB": 4.09}, "top_over_the_lowest_form_eV": {"r²SCAN+rVV10": 0.73}}, {"hop": 4, "between_forms": ["D", "C"], "atoms_that_move_A": [["Mn", 2.25]], "Mn_at_the_top": {"height_A": -3.51, "neighbours_A": {"Cu": [2.35, 2.4, 2.42, 2.45, 2.63, 2.64, 2.79, 2.79]}, "next_atom_beyond_those_A": 3.13, "Voronoi_volume_A3": 14.6, "Bader_charge_e": 0.82, "moment_muB": 4.09}, "top_over_its_two_ends_eV": {"r²SCAN+rVV10": [0.52, 0.52]}, "top_over_the_lowest_form_eV": {"r²SCAN+rVV10": 0.73}}], "lowest_route_along_[-101]": {"hops_in_a_repeat": 37, "repeat_A": {"[-101]": 7.55, "[1-21]": 4.36}, "highest_hop": 4, "migration_barrier_eV": {"r²SCAN+rVV10": 0.73, "rev-vdW-DF2": 0.69, "RPBE+D4": 0.94}}, "lowest_route_along_[1-21]": {"hops_in_a_repeat": 37, "repeat_A": {"[-101]": 7.55, "[1-21]": 4.36}, "highest_hop": 4, "migration_barrier_eV": {"r²SCAN+rVV10": 0.73, "rev-vdW-DF2": 0.69, "RPBE+D4": 0.94}}}, {"defect": "Mn as an interstitial, or on a site beside an interstitial Cu atom", "searched": {"PET-OMAT": {"starts": 146, "forms": 52, "paths": 455}, "r²SCAN+rVV10": {"forms": 13, "paths": 4, "further_tops_looked_at": 12}}, "forms": [{"form": "A", "Mn": {"height_A": -1.43, "neighbours_A": {"Cu": [2.55, 2.55, 2.58, 2.58, 2.58, 2.59, 2.69, 2.69, 2.72]}, "next_atom_beyond_those_A": 3.07, "Voronoi_volume_A3": 15.6, "from_the_nearest_Cu_site_A": 0.21, "Bader_charge_e": 0.72, "moment_muB": 4.21}, "Cu_atom_farthest_off_a_site": {"height_A": -0.0, "neighbours_A": {"C": [2.23, 2.25, 2.3, 2.34, 2.39, 2.41], "Cu": [2.32, 2.32, 2.38]}, "next_atom_beyond_those_A": 3.07, "Voronoi_volume_A3": 13.1, "from_the_nearest_Cu_site_A": 2.13}, "Mn_to_that_A": 3.07, "host_atoms_well_off_their_sites": 1, "over_the_lowest_form_eV": {"r²SCAN+rVV10": 0.0}}, {"form": "B", "Mn": {"height_A": -0.01, "neighbours_A": {"C": [2.31, 2.33, 2.35, 2.37, 2.39, 2.4], "Cu": [2.32, 2.35, 2.66, 2.75]}, "next_atom_beyond_those_A": 3.25, "Voronoi_volume_A3": 14.0, "from_the_nearest_Cu_site_A": 2.0, "Bader_charge_e": 0.88, "moment_muB": 4.0}, "over_the_lowest_form_eV": {"r²SCAN+rVV10": 0.16}}, {"form": "C", "Mn": {"height_A": 0.0, "neighbours_A": {"C": [2.3, 2.32, 2.34, 2.37, 2.39, 2.4], "Cu": [2.32, 2.4, 2.45]}, "next_atom_beyond_those_A": 3.15, "Voronoi_volume_A3": 14.0, "from_the_nearest_Cu_site_A": 2.02, "Bader_charge_e": 0.89, "moment_muB": 3.99}, "over_the_lowest_form_eV": {"r²SCAN+rVV10": 0.17}}], "lowest_form_over_the_lowest_state_of_Mn_here_eV": {"r²SCAN+rVV10": 0.89, "rev-vdW-DF2": 0.93}, "main_hops": [{"hop": 1, "between_forms": ["one that isn't listed", "C"], "atoms_that_move_A": [["Mn", 2.17]], "Mn_at_the_top": {"height_A": -0.06, "neighbours_A": {"C": [2.15, 2.19, 2.62, 2.66, 2.7, 2.74], "Cu": [2.35, 2.37, 2.4]}, "next_atom_beyond_those_A": 3.1, "Voronoi_volume_A3": 14.7, "Bader_charge_e": 0.87, "moment_muB": 4.05}, "top_over_the_lowest_form_eV": {"r²SCAN+rVV10": 0.3}}, {"hop": 2, "between_forms": ["one that isn't listed", "one that isn't listed"], "atoms_that_move_A": [["Mn", 2.66]], "Mn_at_the_top": {"height_A": -0.05, "neighbours_A": {"C": [2.1, 2.38, 2.43, 2.45], "Cu": [2.36, 2.37, 2.39]}, "next_atom_beyond_those_A": 3.01, "Voronoi_volume_A3": 14.7, "Bader_charge_e": 0.87, "moment_muB": 4.05}, "top_over_the_lowest_form_eV": {"r²SCAN+rVV10": 0.3}}, {"hop": 3, "between_forms": ["C", "B"], "atoms_that_move_A": [["Mn", 2.21]], "Mn_at_the_top": {"height_A": -0.06, "neighbours_A": {"C": [2.14, 2.2], "Cu": [2.31, 2.33]}, "next_atom_beyond_those_A": 2.6, "Voronoi_volume_A3": 14.7, "Bader_charge_e": 0.86, "moment_muB": 4.06}, "top_over_its_two_ends_eV": {"r²SCAN+rVV10": [0.16, 0.16]}, "top_over_the_lowest_form_eV": {"r²SCAN+rVV10": 0.32}}, {"hop": 4, "between_forms": ["B", "C"], "atoms_that_move_A": [["Mn", 2.45]], "Mn_at_the_top": {"height_A": -0.06, "neighbours_A": {"C": [2.12, 2.27, 2.52, 2.54], "Cu": [2.3, 2.33, 2.59]}, "next_atom_beyond_those_A": 2.78, "Voronoi_volume_A3": 14.7, "Bader_charge_e": 0.86, "moment_muB": 4.06}, "top_over_its_two_ends_eV": {"r²SCAN+rVV10": [0.17, 0.17]}, "top_over_the_lowest_form_eV": {"r²SCAN+rVV10": 0.34}}], "lowest_route_along_[-101]": {"hops_in_a_repeat": 5, "repeat_A": {"[-101]": 7.55, "[1-21]": 4.36}, "highest_hop": 4, "migration_barrier_eV": {"r²SCAN+rVV10": 0.34}}, "lowest_route_along_[1-21]": {"hops_in_a_repeat": 5, "repeat_A": {"[-101]": 7.55, "[1-21]": 4.36}, "highest_hop": 4, "migration_barrier_eV": {"r²SCAN+rVV10": 0.34}}}], "result": {"in the perfect crystal": {"carried_in_r²SCAN+rVV10_by": "Mn in place of Cu, with one Cu vacancy", "activation_energy_eV": {"r²SCAN+rVV10": 2.01, "rev-vdW-DF2": 1.8, "RPBE+D4": 2.46}}, "along [-101]": {"carried_in_r²SCAN+rVV10_by": "Mn as an interstitial, or on a site beside an interstitial Cu atom", "activation_energy_eV": {"r²SCAN+rVV10": 1.23, "rev-vdW-DF2": 1.18}}, "along [1-21]": {"carried_in_r²SCAN+rVV10_by": "Mn as an interstitial, or on a site beside an interstitial Cu atom", "activation_energy_eV": {"r²SCAN+rVV10": 1.23, "rev-vdW-DF2": 1.18}}, "segregation_energy_eV_negative_if_bound": {"r²SCAN+rVV10": -0.08, "rev-vdW-DF2": 0.01, "RPBE+D4": -0.12}, "easiest_top_over_the_lowest_state_in_the_perfect_crystal_eV": {"r²SCAN+rVV10": 1.15, "rev-vdW-DF2": 1.19}, "easiest_direction_less_the_perfect_crystal_eV": {"r²SCAN+rVV10": -0.79, "rev-vdW-DF2": -0.62}, "agreement": "The methods agree on the sign. In r²SCAN+rVV10 and rev-vdW-DF2 the activation energy is lower along the interface. They span 0.17 eV, or 22% of the largest.", "with_the_segregation_energy_counted": {"about": "That difference plus the segregation energy is the change in the activation energy of the flux of Mn, while it's dilute and in equilibrium with the perfect crystal. A strongly bound one soon fills its sites, and then gains less.", "easiest_direction_less_the_perfect_crystal_eV": {"r²SCAN+rVV10": -0.86, "rev-vdW-DF2": -0.61}, "agreement": "The methods agree on the sign. In r²SCAN+rVV10 and rev-vdW-DF2 that flux has a lower activation energy along the interface. They span 0.25 eV, or 29% of the largest."}, "log10_rates": {"about": "The common logarithm of (kT/h) exp(−E/kT), per second, with that activation energy as E. The prefactor is assumed, and entropies and correlation are left out, so it may be off by a few powers of ten.", "at_100_C": {"easiest direction": {"r²SCAN+rVV10": -3.7, "rev-vdW-DF2": -3.0, "spread": 0.7}, "perfect crystal": {"r²SCAN+rVV10": -14.3, "rev-vdW-DF2": -11.4, "RPBE+D4": -20.3, "spread": 8.9}}, "at_400_C": {"easiest direction": {"r²SCAN+rVV10": 3.9, "rev-vdW-DF2": 4.3, "spread": 0.4}, "perfect crystal": {"r²SCAN+rVV10": -1.9, "rev-vdW-DF2": -0.3, "RPBE+D4": -5.3, "spread": 5.0}}}}, "structures": {"of": "Mn as an interstitial, or on a site beside an interstitial Cu atom, at the interface, relaxed in r²SCAN+rVV10", "cell_A": [[7.5521, 4.3602, 0.0], [-7.5521, 4.3602, 0.0], [0.0, 0.0, 22.0995]], "interface_at_z_A": 11.05, "symbols": "C C C C C C C C C C C C C C C C C C C C C C C C C C Cu Cu Cu Cu Cu Cu Cu Cu Cu Cu Cu Cu C C C C C C C C C C C C C C C C C C C C C C C C C C Cu Cu Cu Cu Cu Cu Cu Cu Cu Cu Cu Cu Cu Cu Cu Cu Cu Cu Cu Cu Cu Cu Cu Cu Cu Cu Cu Cu Cu Cu Cu Cu Cu Cu Cu Cu Cu Cu Cu Cu Cu Cu Cu Cu Cu Cu Cu Cu Cu Cu Cu Cu Cu Cu Cu Cu Cu Cu Cu Cu Cu Cu Cu Cu Cu Cu Cu Cu Cu Cu Cu Cu Mn", "lowest_form_A": [[5.22, 5.0, 16.0], [4.83, 3.66, 16.0], [2.9, 5.67, 15.99], [2.51, 4.33, 15.99], [3.48, 3.32, 15.99], [3.09, 1.98, 15.99], [0.57, 6.34, 15.98], [0.19, 5.0, 15.98], [1.15, 3.99, 15.98], [0.77, 2.65, 15.99], [1.73, 1.64, 15.99], [1.35, 0.3, 15.99], [5.8, 2.65, 15.99], [5.41, 1.31, 15.99], [6.38, 0.3, 15.98], [6.0, -1.04, 15.99], [6.96, -2.05, 15.99], [6.58, -3.39, 16.0], [7.54, 4.33, 15.99], [7.16, 2.98, 15.99], [4.06, 0.97, 15.99], [3.67, -0.37, 15.99], [4.64, -1.38, 15.99], [4.25, 6.0, 16.0], [2.32, -0.7, 15.99], [1.93, 6.67, 15.99], [3.96, 5.72, 19.25], [2.7, -0.82, 19.25], [0.18, 7.9, 19.25], [6.48, -3.0, 19.25], [5.22, -0.82, 19.25], [1.45, 1.36, 19.25], [0.19, 3.54, 19.26], [6.48, 1.36, 19.26], [3.96, 1.36, 19.25], [2.7, 3.54, 19.25], [1.44, 5.73, 19.26], [5.22, 3.54, 19.25], [5.2, 5.01, 12.76], [3.84, 4.68, 12.79], [2.88, 5.68, 12.83], [1.53, 5.35, 12.9], [3.45, 3.33, 12.78], [2.1, 2.99, 12.82], [0.55, 6.36, 12.89], [6.74, 1.66, 12.88], [1.13, 4.0, 12.9], [7.32, -0.7, 12.89], [1.71, 1.65, 12.78], [0.35, 1.32, 12.78], [5.77, 2.67, 12.81], [4.42, 2.33, 12.78], [6.35, 0.32, 12.88], [5.0, -0.02, 12.8], [6.94, -2.04, 12.81], [5.58, -2.37, 12.78], [7.52, 4.34, 12.77], [6.16, 4.0, 12.77], [4.03, 0.99, 12.77], [2.68, 0.65, 12.75], [4.62, -1.36, 12.77], [3.26, -1.7, 12.78], [2.29, -0.69, 12.77], [0.94, 7.7, 12.81], [5.22, 5.0, 21.27], [3.96, -1.54, 21.27], [1.44, 7.18, 21.27], [0.18, 0.64, 21.27], [6.48, -1.54, 21.27], [2.7, 0.64, 21.27], [1.44, 2.82, 21.27], [0.19, 5.0, 21.27], [5.22, 0.64, 21.27], [3.96, 2.82, 21.27], [2.7, 5.0, 21.27], [6.48, 2.82, 21.27], [6.48, 4.27, 1.2], [5.23, -2.27, 1.2], [2.71, 6.46, 1.2], [1.45, -0.09, 1.2], [0.19, 2.09, 1.21], [3.97, -0.08, 1.2], [2.71, 2.09, 1.21], [1.45, 4.27, 1.2], [6.48, -0.09, 1.2], [5.22, 2.1, 1.21], [3.97, 4.28, 1.2], [0.19, 6.45, 1.2], [0.19, 7.9, 3.24], [6.48, -3.0, 3.25], [3.97, 5.73, 3.25], [2.71, -0.81, 3.25], [1.45, 1.36, 3.25], [5.23, -0.81, 3.24], [3.96, 1.37, 3.25], [2.71, 3.55, 3.25], [0.19, 3.54, 3.23], [6.48, 1.37, 3.23], [5.22, 3.55, 3.25], [1.45, 5.73, 3.23], [1.46, 7.18, 5.27], [0.19, 0.62, 5.29], [5.22, 5.0, 5.31], [3.98, -1.53, 5.29], [2.7, 0.64, 5.31], [6.49, -1.55, 5.27], [5.22, 0.65, 5.27], [3.95, 2.83, 5.31], [1.45, 2.81, 5.28], [0.19, 5.0, 5.25], [6.47, 2.82, 5.27], [2.71, 5.0, 5.28], [2.74, 6.47, 7.3], [1.46, -0.11, 7.34], [6.49, 4.26, 7.34], [5.25, -2.25, 7.34], [3.98, -0.08, 7.34], [0.2, 2.07, 7.3], [6.48, -0.08, 7.27], [5.22, 2.1, 7.32], [2.7, 2.11, 7.37], [1.46, 4.27, 7.28], [0.19, 6.46, 7.27], [3.95, 4.28, 7.36], [4.0, 5.77, 9.36], [2.73, -0.79, 9.38], [0.19, 7.89, 9.38], [6.48, -3.02, 9.37], [5.24, -0.8, 9.38], [1.43, 1.32, 9.37], [0.15, 3.48, 9.24], [6.47, 1.38, 9.3], [3.98, 1.36, 9.38], [0.31, 4.93, 11.05], [1.48, 5.8, 9.25], [5.24, 3.55, 9.37], [2.67, 3.58, 9.62]], "top_of_the_easiest_route_A": [[5.22, 5.0, 16.0], [4.83, 3.66, 16.0], [2.9, 5.67, 15.99], [2.51, 4.33, 15.99], [3.48, 3.32, 15.99], [3.09, 1.98, 15.99], [0.57, 6.34, 15.98], [0.19, 5.0, 15.98], [1.15, 3.99, 15.98], [0.77, 2.65, 15.99], [1.73, 1.64, 15.99], [1.35, 0.3, 15.99], [5.8, 2.65, 15.99], [5.41, 1.31, 15.99], [6.38, 0.3, 15.98], [6.0, -1.04, 15.99], [6.96, -2.05, 15.99], [6.58, -3.39, 16.0], [7.54, 4.33, 15.99], [7.16, 2.98, 15.99], [4.06, 0.97, 15.99], [3.67, -0.37, 15.99], [4.64, -1.38, 15.99], [4.25, 6.0, 16.0], [2.32, -0.7, 15.99], [1.93, 6.67, 15.99], [3.96, 5.72, 19.25], [2.7, -0.82, 19.25], [0.18, 7.9, 19.25], [6.48, -3.0, 19.25], [5.22, -0.82, 19.25], [1.45, 1.36, 19.25], [0.19, 3.54, 19.26], [6.48, 1.36, 19.26], [3.96, 1.36, 19.25], [2.7, 3.54, 19.25], [1.44, 5.73, 19.26], [5.22, 3.54, 19.25], [5.21, 4.97, 12.87], [3.86, 4.64, 12.79], [2.89, 5.65, 12.77], [1.54, 5.31, 12.77], [3.47, 3.3, 12.79], [2.12, 2.97, 12.87], [0.57, 6.32, 12.78], [6.76, 1.62, 12.76], [1.15, 3.97, 12.86], [7.35, -0.72, 12.89], [1.74, 1.62, 12.94], [0.38, 1.28, 13.07], [5.8, 2.63, 12.77], [4.44, 2.29, 12.76], [6.38, 0.28, 12.79], [5.02, -0.06, 12.77], [6.95, -2.06, 13.0], [5.6, -2.4, 12.9], [7.54, 4.29, 12.95], [6.18, 3.96, 12.87], [4.05, 0.95, 12.76], [2.7, 0.61, 12.84], [4.63, -1.4, 12.8], [3.28, -1.73, 12.77], [2.31, -0.73, 12.82], [0.96, 7.65, 12.84], [5.22, 5.0, 21.26], [3.96, -1.54, 21.26], [1.44, 7.18, 21.27], [0.18, 0.64, 21.26], [6.48, -1.54, 21.26], [2.7, 0.64, 21.26], [1.44, 2.82, 21.27], [0.18, 5.0, 21.27], [5.22, 0.64, 21.27], [3.96, 2.82, 21.26], [2.7, 5.0, 21.27], [6.48, 2.82, 21.27], [6.48, 4.28, 1.19], [5.22, -2.26, 1.19], [2.7, 6.46, 1.2], [1.44, -0.08, 1.19], [0.18, 2.1, 1.19], [3.96, -0.08, 1.19], [2.71, 2.1, 1.19], [1.44, 4.28, 1.2], [6.48, -0.08, 1.2], [5.22, 2.1, 1.2], [3.96, 4.28, 1.19], [0.18, 6.45, 1.2], [0.18, 7.91, 3.22], [6.47, -2.98, 3.22], [3.95, 5.74, 3.23], [2.69, -0.8, 3.22], [1.44, 1.38, 3.22], [5.21, -0.8, 3.23], [3.96, 1.38, 3.23], [2.71, 3.56, 3.23], [0.18, 3.56, 3.23], [6.48, 1.36, 3.24], [5.23, 3.55, 3.22], [1.44, 5.73, 3.24], [1.43, 7.17, 5.27], [0.18, 0.64, 5.22], [5.21, 5.01, 5.25], [3.92, -1.52, 5.26], [2.69, 0.66, 5.26], [6.46, -1.52, 5.24], [5.2, 0.65, 5.29], [3.98, 2.84, 5.26], [1.45, 2.84, 5.24], [0.18, 5.0, 5.29], [6.48, 2.81, 5.26], [2.7, 5.01, 5.29], [2.68, 6.47, 7.33], [1.43, -0.09, 7.25], [6.48, 4.26, 7.24], [5.16, -2.22, 7.23], [3.93, -0.06, 7.34], [0.18, 2.11, 7.22], [6.47, -0.08, 7.33], [5.23, 2.1, 7.33], [2.74, 2.14, 7.25], [1.44, 4.28, 7.33], [0.18, 6.46, 7.34], [3.98, 4.3, 7.33], [3.91, 5.74, 9.36], [2.68, -0.8, 9.36], [0.18, 7.98, 9.36], [6.34, -2.99, 9.11], [5.21, -0.81, 9.37], [1.55, 1.37, 9.16], [0.18, 3.52, 9.34], [6.49, 1.38, 9.38], [3.99, 1.38, 9.36], [2.7, 3.55, 9.36], [1.42, 5.74, 9.37], [5.22, 3.55, 9.36], [0.11, 1.52, 10.99]]}, "notes_on_the_results": {"doubts": ["For Mn as an interstitial, or on a site beside an interstitial Cu atom, at the interface: in RPBE+D4, the program warns that its dispersion energy at its lowest form may not compare with other structures'.", "For Mn as an interstitial, or on a site beside an interstitial Cu atom, at the interface: in RPBE+D4, the point that the search took for its top along [-101] lies under its lowest form or another point of that route, so no barrier is given, nor any value that this route might decide.", "For Mn as an interstitial, or on a site beside an interstitial Cu atom, at the interface: in RPBE+D4, the program warns that its dispersion energy at its highest point along [-101] may not compare with other structures'.", "For Mn as an interstitial, or on a site beside an interstitial Cu atom, at the interface: in RPBE+D4, the point that the search took for its top along [1-21] lies under its lowest form or another point of that route, so no barrier is given, nor any value that this route might decide.", "For Mn as an interstitial, or on a site beside an interstitial Cu atom, at the interface: in RPBE+D4, the program warns that its dispersion energy at its highest point along [1-21] may not compare with other structures'."]}, "run_times": ["r²SCAN+rVV10 stresses of the perfect crystal, for its lattice, in the DFT code (1 atoms): 5 s on 16 vCPUs (AMD EPYC).", "search for forms and paths on the learned potential PET-OMAT, 23 runs (107 to 137 atoms): 2 to 1,788 s each on 8 vCPUs (AMD EPYC, Intel Xeon).", "search for forms and paths on the learned potential PET-OMAT, 3 runs (135 to 137 atoms): 28 to 1,655 s each on 16 vCPUs (AMD EPYC, Intel Xeon).", "r²SCAN+rVV10 relaxations of forms, paths and saddles in the DFT code, 131 runs (107 to 136 atoms): 171 to 3,135 s each on 8 vCPUs (AMD EPYC, AMD EPYC 9755, Intel Xeon).", "r²SCAN+rVV10 single point, with a search for lower electronic states, in the DFT code, 8 runs (107 to 136 atoms): 423 to 1,803 s each on 16 vCPUs (Intel Xeon).", "r²SCAN+rVV10 single point, with a search for lower electronic states, in the DFT code, 69 runs (107 to 137 atoms): 27 to 40 s each on one H100.", "rev-vdW-DF2 stresses of the perfect crystal, for its lattice, in the DFT code (1 atoms): 6 s on 16 vCPUs (AMD EPYC).", "rev-vdW-DF2 single point, with a search for lower electronic states, in the DFT code, 64 runs (107 to 137 atoms): 22 to 39 s each on one H100.", "RPBE+D4 stresses of the perfect crystal, for its lattice, in the DFT code (1 atoms): 6 s on 16 vCPUs (AMD EPYC).", "RPBE+D4 single point, with a search for lower electronic states, in the DFT code, 64 runs (107 to 137 atoms): 21 to 35 s each on one H100.", "r²SCAN+rVV10 relaxations of forms, paths and saddles in the DFT code, 20 runs (137 atoms): 340 to 3,860 s each on 16 vCPUs (AMD EPYC, Intel Xeon).", "rev-vdW-DF2 single point, with a search for lower electronic states, in the DFT code (136 atoms): 27 s on one H200.", "RPBE+D4 single point, with a search for lower electronic states, in the DFT code (136 atoms): 23 s on one H200.", "rev-vdW-DF2 single point, with a search for lower electronic states, in the DFT code (108 atoms): 473 s on 8 vCPUs (AMD EPYC).", "RPBE+D4 single point, with a search for lower electronic states, in the DFT code (108 atoms): 356 s on 8 vCPUs (AMD EPYC)."]}